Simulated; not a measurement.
{"film": "amorphous In–Ga oxide (In:Ga = 1:2)", "defect": "one H in an oxygen vacancy", "series": "Single H atoms in oxygen vacancies in amorphous In–Ga oxide (In:Ga = 1:2), from site to site", "method": "Plane-wave PAW DFT in our DFT code, at the one k-point (¼, ¼, ¼) and at the film's own fixed lattice. r²SCAN found the structures, with the middle of a smooth cutoff at 330 eV in the searches and then at 540 eV. HSE06, DD-PBE0 and HISS are single points at those structures, at 510 eV. DD-PBE0 has 1/ε∞ = 0.284 of exact exchange, by the film's calculated ε∞, and HISS is a double range-separated hybrid. An even number of electrons was relaxed without spin, and then tested for a lower magnetic state in r²SCAN, but in the hybrids only at saddles with a narrow gap. \"HSE06, relaxed\" is no single point, but has each structure converged again in HSE06. At each charge DFT relaxed starting structures about the site, and for a full shell that stayed there a learned potential proposed more. The lowest form at the site was taken, which needn't be the lowest in the cell. Where hops were searched, it then settled, step by step, into any lower minimum that it reaches with its electrons kept, either over less than 0.2 eV or, if that minimum is no hop away, by a way no higher than its lowest hop. Values are for the settled form unless they say otherwise. Only forms with the H on metal were searched, and a hydroxyl beside trapped electrons may lie lower. Further electrons count as the defect's if a metal within 4.2 Å of the H has a good share of them, so their trap may be a new bond beside it. Some starts at −1 moved metals or an O by 1 to 3 Å to make room for one, and how fast such a form arises is unknown. The learned potential followed up only the first round of those starts, and only where that gave a new or lower form. A hop moves an O or H by over 1.5 Å to another site, or changes what an H is bonded to. It keeps any trapped electrons at every minimum and saddle on its way, and in r²SCAN has a barrier back of at least 0.15 eV. Its barrier is r²SCAN's highest saddle over the start, with no zero-point energy or correction for images. Where it has several, those within 0.1 eV of that one were tested too, and some lower ones, as where its prefactor is large. Its rate adds the waiting time over any of them that lengthens the wait by a quarter or more in some method. An untested one may still be the slowest. A rate is along that one way, and counts no time in any minimum but the start. A hop's end may fall further. A single hop may be undone, so these aren't the activation energies of diffusion. Climbing-image nudged elastic bands (NEBs) ran towards the likeliest neighbouring minima. A saddle was sought at each hump, and any that converged was relaxed down both sides, until saddles, or NEBs with no hump, joined the two ends, or a few rounds had run. The lowest hops found are given, with each sort of end in turn. Rates are from harmonic transition-state theory with quantum modes and no thermal expansion, times Skodje and Truhlar's tunnelling factor for a parabolic barrier. A prefactor is one saddle's rate divided by exp(−barrier/kT), so it includes the zero-point energy, which the barrier leaves out. Every method's rate has r²SCAN's prefactor, in which any other mode within 15 cm⁻¹ of zero counts as 15. The modes are the whole cell's, at the lower cutoff. Structures and charges are r²SCAN's. In, Ga and Zn count as bonded to O within 2.65, 2.35 and 2.5 Å, and to H within 2.45, 2.2 and 2.25. A bond to O is broken or made if it passes that by 0.15 Å on both sides. Coordinates are in Å from the O, the vacant site, the H or the middle of two H.", "film's_making": "The film is modelled by 8 cubic, periodic and stoichiometric cells of 180 atoms, with no surface and no hydrogen of their own. A learned potential cooled each from a melt, at 10 K/ps from 1,900 to 700 K, at no pressure. r²SCAN relaxed the cells to zero pressure, though a cube keeps a shear stress of about 1 GPa, and aged them: it put a vacancy (neutral, and +2) or a proton at each O, or a hydride beside each metal atom, relaxed, undid that and relaxed again, and kept any form that was over 0.04 eV lower with no O–O or metal–metal bond. A wider search can still find lower ones. A sputtered or ALD film isn't made so, and its structure may differ.", "known_errors": "At 34 sites r²SCAN's search was repeated with twice the effort and another seed. Of their 50 lowest barriers, 37 stayed within 0.05 eV. The rest moved by a median of 24%, and three several-fold, mostly as the defect began in another form. At the full cutoff and with opposite finite differences, 12 hops' r²SCAN prefactors moved by 0.08 of a decade (root mean square; 20%), but the harmonic approximation itself wasn't tested. Converged again in cells eight times as large, in r²SCAN at the lower cutoff, 61 barriers moved by 0.10 eV (root mean square; 12% of their mean), and most where the defect rearranges the film widely. Nine more had saddles whose filled level lay over r²SCAN's conduction edge or within 0.3 eV of it, and at least four of those ionised. Even with their electrons kept at the defect, the nine fell by 25% on average (17% in HSE06 at those structures), and two by over 75%. At the same structures, 31 r²SCAN barriers differed in VASP by 0.05 eV (root mean square; 6%). Against the RPA at the same structures, 36 barriers of defects with H were on average 12% lower in r²SCAN, and 7 to 8% in HSE06 and DD-PBE0, while HISS's scattered by 12%. For 24 of bare vacancies, the root mean square difference was 5% in HSE06 and DD-PBE0, 10% in r²SCAN and 14% in HISS.", "lab_check": "We found no measured barrier or rate that is known to be this defect's, so these values are unchecked. Models of films' anneals and transistors' drift that were built on like calculations have missed their tests against measurements.", "cell": {"atoms": "In24 Ga48 O108", "side_Å": 13.18, "film's_density_g/cm³": 5.82}, "site": "cell 8, site 115 (In2Ga), an O that was chosen at random, apart from its cell's others", "charges": [{"charge": "+1", "start": {"vacant_O_site_in_the_perfect_film": {"its_metals_(and_how_many_O_each_has)": "Ga at 1.78 Å (4 O), In at 2.05 Å (6 O), In at 2.12 Å (6 O)", "Bader_charge_e": -1.29, "electron's_potential_energy_over_the_mean_at_O_eV": 0.5}, "hydrogen_is": "H on metal", "hydrogen": [{"nearest_O_Å": 2.578, "its_metals": "Ga at 1.62 Å (3 O), In at 2.11 Å (5 O), In at 2.44 Å (5 O)", "Bader_charge_e": -0.47}]}, "search": "36 relaxations at neighbouring places, 23 NEBs and 31 saddles", "hops": [{"hop": "from H on metal to a hydroxyl", "saddles_on_the_way": 1, "H_moves_Å": [2.4], "film's_change": {"furthest_move": "In by 0.50 Å"}, "saddle": {"its_unstable_mode_moves_most": "H", "hydrogen": [{"nearest_O_Å": 1.357, "next_O_Å": 2.51, "between_those_O_Å": 3.4, "nearest_O's_metals": "Ga at 1.91 Å (4 O), Ga at 1.92 Å (5 O), In at 2.32 Å (5 O)", "its_metals": "Ga at 1.90 Å (3 O), In at 2.06 Å (5 O)", "Bader_charge_e": 0.03}], "atoms_within_3.5_Å_of_the_moving_H_xyz": "H 0.00 0.00 0.00; O -0.53 -1.07 0.65; Ga 0.71 1.72 -0.40; In -1.64 -0.26 -1.22; O 1.58 1.54 1.20; Ga 0.41 -2.63 0.07; Ga -1.21 -0.86 2.42; O -0.25 -2.13 -1.99; O -0.48 3.13 -0.30; O 2.19 -2.46 -0.41; O -3.20 1.03 -0.22; In 0.77 -0.66 -3.26", "imaginary_wavenumber_cm⁻¹": 1370}, "end": {"hydrogen_is": "a hydroxyl", "hydrogen": [{"nearest_O_Å": 1.005, "next_O_Å": 1.82, "between_those_O_Å": 2.81, "nearest_O's_metals": "Ga at 1.93 Å (4 O), Ga at 1.96 Å (5 O), In at 2.60 Å (5 O)", "Bader_charge_e": 0.63}], "trapped_electrons": {"of_the_highest_filled_level": "In with 5 O has 18% (and gains 0.63 e), Ga with 3 O has 17% (and gains 0.58 e)", "closest_of_those_metals": "In–Ga at 2.77 Å, against 3.49 in the perfect film"}}, "end_over_the_start_eV": {"r²SCAN": 0.35, "HSE06": 0.28, "DD-PBE0": 0.32, "HISS": 0.5, "HSE06, relaxed": 0.28}, "barrier_eV": {"r²SCAN": 1.48, "HSE06": 1.54, "DD-PBE0": 1.6, "HISS": 1.84, "HSE06, relaxed": 1.54}, "barrier's_range_across_methods": {"eV": 0.36, "percent_of_their_mean": 22}, "zero-point_change_eV": -0.1, "rates": {"100 °C": {"prefactor_THz": 1900.0, "log10_of_the_rate_per_second": {"r²SCAN": -4.7, "HSE06": -5.5, "DD-PBE0": -6.4, "HISS": -9.6, "HSE06, relaxed": -5.5}, "range_in_decades": 4.9, "H's_rate_over_D's": 5.1}, "250 °C": {"prefactor_THz": 430.0, "log10_of_the_rate_per_second": {"r²SCAN": 0.4, "HSE06": -0.2, "DD-PBE0": -0.8, "HISS": -3.1, "HSE06, relaxed": -0.2}, "range_in_decades": 3.5, "H's_rate_over_D's": 2.4}, "400 °C": {"prefactor_THz": 260.0, "log10_of_the_rate_per_second": {"r²SCAN": 3.3, "HSE06": 2.9, "DD-PBE0": 2.4, "HISS": 0.6, "HSE06, relaxed": 2.9}, "range_in_decades": 2.7, "H's_rate_over_D's": 1.9}}}, {"hop": "from H on metal to a hydroxyl", "saddles_on_the_way": 1, "H_moves_Å": [2.89], "film's_change": {"furthest_move": "In by 0.44 Å", "bonds_broken": "1 In–O"}, "saddle": {"its_unstable_mode_moves_most": "H", "hydrogen": [{"nearest_O_Å": 1.589, "its_metals": "Ga at 1.84 Å (3 O)", "Bader_charge_e": 0.0}], "atoms_within_3.5_Å_of_the_moving_H_xyz": "H 0.00 0.00 0.00; O 0.62 -1.36 0.53; Ga -0.19 1.83 0.06; O 1.64 -0.21 -1.91; O -2.07 -0.97 1.17; O 0.60 1.90 1.71; Ga -0.88 -2.39 0.85; In -2.66 -0.18 -0.68; In -0.27 -0.33 -2.72; O -1.33 -1.86 -1.66; O 1.31 2.63 -0.94; In 2.21 -1.91 1.76; Ga 2.30 1.51 -2.04; O 3.22 -0.12 1.36", "imaginary_wavenumber_cm⁻¹": 1256}, "end": {"hydrogen_is": "a hydroxyl", "hydrogen": [{"nearest_O_Å": 0.983, "next_O_Å": 1.74, "between_those_O_Å": 2.67, "nearest_O's_metals": "Ga at 1.92 Å (5 O), In at 2.10 Å (5 O)", "Bader_charge_e": 0.63}], "trapped_electrons": {"of_the_highest_filled_level": "Ga with 3 O has 22% (and gains 0.66 e), In with 5 O has 16% (and gains 0.50 e)", "closest_of_those_metals": "Ga–In at 2.79 Å, against 3.49 in the perfect film"}}, "end_over_the_start_eV": {"r²SCAN": -0.86, "HSE06": -0.94, "DD-PBE0": -0.92, "HISS": -0.81, "HSE06, relaxed": -0.93}, "barrier_eV": {"r²SCAN": 1.5, "HSE06": 1.59, "DD-PBE0": 1.66, "HISS": 1.86, "HSE06, relaxed": 1.59}, "barrier's_range_across_methods": {"eV": 0.37, "percent_of_their_mean": 22}, "zero-point_change_eV": -0.11, "rates": {"100 °C": {"prefactor_THz": 3300.0, "log10_of_the_rate_per_second": {"r²SCAN": -4.7, "HSE06": -6.0, "DD-PBE0": -6.9, "HISS": -9.7, "HSE06, relaxed": -5.9}, "range_in_decades": 4.9, "H's_rate_over_D's": 4.2}, "250 °C": {"prefactor_THz": 910.0, "log10_of_the_rate_per_second": {"r²SCAN": 0.5, "HSE06": -0.4, "DD-PBE0": -1.0, "HISS": -3.0, "HSE06, relaxed": -0.3}, "range_in_decades": 3.5, "H's_rate_over_D's": 2.3}, "400 °C": {"prefactor_THz": 560.0, "log10_of_the_rate_per_second": {"r²SCAN": 3.5, "HSE06": 2.8, "DD-PBE0": 2.3, "HISS": 0.8, "HSE06, relaxed": 2.9}, "range_in_decades": 2.7, "H's_rate_over_D's": 1.9}}}, {"hop": "H moves among the metals", "saddles_on_the_way": 1, "H_moves_Å": [3.49], "film's_change": {"furthest_move": "Ga by 1.00 Å", "move_over_0.5_Å": "1 Ga", "bonds_made": "1 Ga–O"}, "saddle": {"its_unstable_mode_moves_most": "H", "hydrogen": [{"nearest_O_Å": 2.333, "its_metals": "Ga at 1.59 Å (4 O)", "Bader_charge_e": -0.36}], "atoms_within_3.5_Å_of_the_moving_H_xyz": "H 0.00 0.00 0.00; Ga -0.44 -1.53 -0.10; O -2.16 -0.50 0.72; O 1.45 -1.99 -0.44; O 1.43 0.32 -2.20; O -1.34 -1.34 -2.00; O 0.45 2.35 1.37; In -2.92 0.26 -1.00; In 2.18 -1.62 1.49; In -0.41 0.21 -3.16; O 3.02 0.29 1.04; O 0.18 -2.61 1.99; O -0.83 -3.37 -0.28; Ga -2.46 -0.15 2.48", "imaginary_wavenumber_cm⁻¹": 155}, "end": {"hydrogen_is": "H on metal", "hydrogen": [{"nearest_O_Å": 2.44, "its_metals": "Ga at 1.74 Å (4 O), In at 2.05 Å (4 O)", "Bader_charge_e": -0.45}]}, "end_over_the_start_eV": {"r²SCAN": 2.57, "HSE06": 2.56, "DD-PBE0": 2.58, "HISS": 2.71, "HSE06, relaxed": 2.53}, "barrier_eV": {"r²SCAN": 2.84, "HSE06": 2.89, "DD-PBE0": 2.92, "HISS": 3.09, "HSE06, relaxed": 2.9}, "barrier's_range_across_methods": {"eV": 0.25, "percent_of_their_mean": 9}, "zero-point_change_eV": -0.03, "rates": {"100 °C": {"prefactor_THz": 20.0, "log10_of_the_rate_per_second": {"r²SCAN": -25.0, "HSE06": -25.8, "DD-PBE0": -26.2, "HISS": -28.4, "HSE06, relaxed": -25.9}, "range_in_decades": 3.4, "H's_rate_over_D's": 1.2}, "250 °C": {"prefactor_THz": 19.0, "log10_of_the_rate_per_second": {"r²SCAN": -14.0, "HSE06": -14.6, "DD-PBE0": -14.9, "HISS": -16.5, "HSE06, relaxed": -14.7}, "range_in_decades": 2.4, "H's_rate_over_D's": 1.2}, "400 °C": {"prefactor_THz": 19.0, "log10_of_the_rate_per_second": {"r²SCAN": -8.0, "HSE06": -8.4, "DD-PBE0": -8.6, "HISS": -9.8, "HSE06, relaxed": -8.4}, "range_in_decades": 1.9, "H's_rate_over_D's": 1.1}}}]}], "note_on_the_runs": "A run of rough relaxations has up to four, with the time of all and the steps of the longest.", "run_times": ["rough r²SCAN relaxations of a search, in our DFT code, 9 runs (180 atoms): 301 to 629 s each on 8 vCPUs (AMD EPYC).", "rough r²SCAN bands, with their saddles and descents, in our DFT code, 23 runs (180 atoms): 261 to 2,478 s each on 8 vCPUs (AMD EPYC, Intel Xeon).", "r²SCAN saddle search and single point, in our DFT code, 3 runs (180 atoms): 251 to 348 s each on 8 vCPUs (AMD EPYC, Intel Xeon).", "single points in HSE06, DD-PBE0, HISS, with the search for lower states, in our DFT code, 6 runs (180 atoms): 748 to 1,525 s each on 16 vCPUs (AMD EPYC).", "HSE06 saddle search and single point, in our DFT code, 3 runs (180 atoms): 732 to 943 s each on 16 vCPUs (AMD EPYC).", "r²SCAN relaxation and single point, in our DFT code, 3 runs (180 atoms): 201 to 656 s each on 8 vCPUs (AMD EPYC, Intel Xeon).", "HSE06 relaxation and single point, in our DFT code, 3 runs (180 atoms): 462 to 745 s each on 16 vCPUs (AMD EPYC, Intel Xeon).", "the whole cell's rough r²SCAN force constants, by finite differences, in our DFT code, 4 runs (180 atoms): 14,553 to 16,770 s each on 4 vCPUs (AMD EPYC)."]}